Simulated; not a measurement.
{"series": "Adsorption of SiCl4 on bare HfO₂", "what_changes": "its form and face", "about": "These values are gathered from the members' own records, and the series may have further members that aren't given here. A pair of members is compared in the methods that have both. The methods disagree on it if two put it in opposite orders, each by more than any stated margin, and it's otherwise too close to tell if one is within that margin. Signs are counted likewise. A percentage is null where the mean size is within the margin. Agreement between methods doesn't show that they're right.", "quantities": [{"quantity": "adsorption energy, in eV", "methods_and_checks": ["Plane-wave PAW DFT, with one adsorbate in a periodic slab's cell. A learned potential proposed the poses, r²SCAN+rVV10 relaxed the best, and the other functionals took its lowest structure, which they relaxed again on metals and left as it was elsewhere, so another form may be lower in them. Each value is for the lowest structure found in which the adsorbate stays whole, counted from the clean slab and the free adsorbate, and is negative for binding. A member that reacted in every start, or in effect in its lowest structure, is missing. Reactions weren't searched for and no barrier was calculated, so a member with no remark on a lower product may be only metastable too. Members can also differ in their cell, as each one's coverage shows, and unlike surfaces in their slab's thickness and in how fully they're ended."], "members": [{"member": "bare monoclinic HfO₂(-111)", "note": "0.8 per nm²; Cl bonded to the surface's Hf at 2.66 Å; the search also met a lower product of a reaction, at -2.96 eV in r²SCAN+rVV10; its class is unchecked against measurements", "r²SCAN+rVV10": -1.8, "rev-vdW-DF2": -1.46, "RPBE-D3": -1.17, "HSE06-D3": -2.06, "ωB97M-V": -1.92}, {"member": "bare monoclinic HfO₂(001)", "note": "0.9 per nm²; Cl bonded to the surface's Hf at 2.54 Å; counted from a metastable form of the clean slab; its class is unchecked against measurements; its own record has a doubt. ", "r²SCAN+rVV10": -1.94, "rev-vdW-DF2": -1.48, "RPBE-D3": -0.99, "HSE06-D3": -2.21, "ωB97M-V": -2.09}, {"member": "bare amorphous HfO₂", "note": "0.8 per nm²; Cl bonded to the surface's Hf at 2.66 Å; the search also met a lower product of a reaction, at -3.28 eV in r²SCAN+rVV10; its class is unchecked against measurements", "r²SCAN+rVV10": -1.58, "rev-vdW-DF2": -1.26, "RPBE-D3": -0.96, "HSE06-D3": -1.74, "ωB97M-V": -1.62}], "agreement": {"margin": 0.05, "all methods": {"on_each_member's_sign": {"agree": 3, "disagree": 0}, "on_each_pair's_order": {"agree": 1, "disagree": 1, "too_close_to_tell": 1}}, "rev-vdW-DF2 against r²SCAN+rVV10": {"on_each_member's_sign": {"agree": 3, "disagree": 0}, "on_each_pair's_order": {"agree": 2, "disagree": 0, "too_close_to_tell": 1}, "mean_difference": 0.373, "mean_absolute_difference_as_percent_of_the_mean_size": 21.1, "mean_absolute_difference_in_changes_between_members_as_percent_of_their_mean_size": 38.9}, "RPBE-D3 against r²SCAN+rVV10": {"on_each_member's_sign": {"agree": 3, "disagree": 0}, "on_each_pair's_order": {"agree": 1, "disagree": 1, "too_close_to_tell": 1}, "mean_difference": 0.733, "mean_absolute_difference_as_percent_of_the_mean_size": 41.4, "mean_absolute_difference_in_changes_between_members_as_percent_of_their_mean_size": 91.7}, "HSE06-D3 against r²SCAN+rVV10": {"on_each_member's_sign": {"agree": 3, "disagree": 0}, "on_each_pair's_order": {"agree": 3, "disagree": 0}, "mean_difference": -0.23, "mean_absolute_difference_as_percent_of_the_mean_size": 13.0, "mean_absolute_difference_in_changes_between_members_as_percent_of_their_mean_size": 30.6}, "ωB97M-V against r²SCAN+rVV10": {"on_each_member's_sign": {"agree": 3, "disagree": 0}, "on_each_pair's_order": {"agree": 3, "disagree": 0}, "mean_difference": -0.103, "mean_absolute_difference_as_percent_of_the_mean_size": 5.8, "mean_absolute_difference_in_changes_between_members_as_percent_of_their_mean_size": 30.6}}}]}